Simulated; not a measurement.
{"series": "Thermal ALD on TiSi(210) from TiI4", "what_changes": "the co-reactant", "about": "These values are gathered from the members' own records, and the series may have further members that aren't given here. A pair of members is compared in the methods that have both. The methods disagree on it if two put it in opposite orders, each by more than any stated margin, and it's otherwise too close to tell if one is within that margin. Signs are counted likewise. A percentage is null where the mean size is within the margin. Agreement between methods doesn't show that they're right.", "quantities": [{"quantity": "the width of the film's window of self-limited growth up to 400 °C, in K (25 for each temperature in it)", "methods_and_checks": ["Our own mean-field simulations of thermal ALD on one face of the film, every 25 °C from 50 to 650 °C, with rate constants from plane-wave DFT: rev-vdW-DF2's structures and vibrations, and each functional's single points. Doses are 10 Pa of the precursor for 2 s and 100 Pa of each co-reactant for 10 s. optB88-vdW is close kin to rev-vdW-DF2, and RPBE has no dispersion, which can give a molecule a false barrier to landing. The model has only the film's own surface and buries free carbon only where a quantity says so, so it can miss the decomposition that ends a real window. It assumes that by-products never return, so that an uphill cycle can run, that a dose of Si or B limits itself, and that just one layer of a compound film can react in a cycle, and mixes freely. It also assumes that H and a co-reactant's own species don't crowd the precursor's, though in DFT's layers they do. Many windows rest on that, so a note gives rev-vdW-DF2's value with shared crowding where it differs. Each cycle has its own list of steps, whose choice can change a carbon-bearing precursor's growth hundreds of times, and decide whether there is any. A full layer can jam, since a step's products need their whole size in it, which can give a false lack of growth. Growth can be very sensitive to those sizes: making one residue 7% smaller cut one cycle's a hundredfold, and giving fragments that differ only in H their own sizes, in place of one, moved some onsets by over 200 K, in several functionals alike. Growth counts as the film's where it's near its composition, the precursor doesn't go on depositing with its residues, and no one foreign solid stays favoured, with over one atom a nm² of its foreign elements on the face, through all the doses (in unlimited growth, the precursor's) of the last cycle, or of most of the last ones where they swing. One usually is after some dose, so a real film may be impure. Growth doesn't count as self-limited where a longer dose of the precursor, or of a co-reactant with Al or Zn, was found to raise the deposit steeply, to several layers. All four functionals put every checked deposition from a halide, a carbonyl or RuO4 too far uphill, by about half of its enthalpy's mean size, so a lack of growth, or etching, may be false even where they agree. This model missed our pass mark against published processes (70% of each outcome right, and temperatures within 50 K, better than guessing their median and 75% in order). So did an earlier version, whose cases guided its changes. It ran at its own doses, on flat faces, and is fitted to no case, but wasn't built blind to any. Growth counted, self-limited or not, at any temperature that the paper tried, unless one foreign solid stayed favoured. The figures are rev-vdW-DF2's. Its new cases are too few for a pass. Of 6 processes that grew the metal, it grew it in 3, but all of those are just old cases with one more dose. In 6 that grew an oxide or a nitride, it grew no metal, but nothing else either. For 7 precursors, its temperatures of decomposition were a mean 219 K from the published ones (42% of the absolute temperature; +162 K with its sign), or 120 K (23%; +40 K) if their carbon can become graphite, against 85 K for guessing their median. Many of the published ones are only upper bounds, and one is disputed. On the old cases, which are no test of the changes, it grew the metal in 19 of the 24 that did (RPBE in 4, and rev-vdW-DF2 in 2 if every adsorbate crowds every other), and wrongly in 3 of the 11 that didn't. It was off by 78 K (16%; +58 K) in 18 lowest reported temperatures of growth, against 47 K for guessing, and by 267 K (50%; +255 K) in 8 of decomposition, or 126 K (24%; +37 K) with graphite, against 86 K. Temperatures outside 50 to 650 °C count as those ends, and without graphite 9 of the 15 precursors didn't decompose below 650 °C. Most of the processes that grew the metal burn the ligands of Ru, Rh or Ir, and none confirms the model's growth from a chloride, or of a silicide or an aluminide. The model also missed our pass mark on published processes for Co, Cu, Ni, Pt, W and four nitrides, with no silicide or aluminide among them. They were listed beforehand, but the model was then changed after runs on closely related cycles, and a few weren't calculated. In rev-vdW-DF2 it grew the metal in 13 of 15 that did (7 if every adsorbate crowds every other, and 4 in RPBE), though two of those were only a Cu precursor's own decomposition. The count stayed at 13 until more of nitrogen's steps were added, which made it 14, but that came after these results had been seen, so the gain is no test. It grew the metal in just 2 of 12 more that had been set aside as poorer tests. It grew a conducting nitride in 2 of 10 that did, and only from 450 °C. Of 28 that gave an oxide, another nitride or nothing, it wrongly grew the conductor in 11 (4 with that crowding), and nothing in 14. With O₂ or O₃ as the only co-reactant, all 12 processes of Co, Cu, Ni and W really gave oxides, but it gave the metal in 7. It was off by a mean 122 K (23% of the absolute temperature; +89 K with its sign) in 11 lowest reported temperatures of growth, most of all on the nitrides, against 79 K for guessing their median. In 11 temperatures of decomposition, many only bounds and none on Cu or Ni, it was off by 264 K (51%; +264 K), or 135 K (26%; +84 K) with graphite, against 66 K. Those figures count as 650 °C the 2 that didn't grow below that, and the 7 that didn't decompose (1 with graphite)."], "members": [{"member": "Si2Cl6 and then H2", "note": "TiI3 (which is assumed to be as volatile as TiBr3) leaves as fast as its vapour pressure in the model allows at 200 °C in r²SCAN+rVV10. That rate is an upper bound, and the pressure can be several powers of ten off, so any etching, onset or end of growth there is unsure. Up to 400 °C the film is etched as TiCl4 in only some functionals (400 °C in optB88-vdW), so that may be their error. Up to 400 °C the film is etched as TiI3 (which is assumed to be as volatile as TiBr3) in only some functionals (375 to 400 °C in RPBE), so that may be their error. In rev-vdW-DF2 at 325 °C a dose converts or removes nearly all of the main solid in the one layer within reach, so with a deeper reach it might go on.", "rev-vdW-DF2": 0.0, "r²SCAN+rVV10": 0.0, "optB88-vdW": 0.0, "RPBE": 0.0}, {"member": "Si2H6", "rev-vdW-DF2": 0.0, "r²SCAN+rVV10": 0.0, "optB88-vdW": 0.0, "RPBE": 0.0}, {"member": "Si3H8", "rev-vdW-DF2": 0.0, "r²SCAN+rVV10": 0.0, "optB88-vdW": 0.0, "RPBE": 0.0}, {"member": "SiCl4 and then H2", "note": "TiI3 (which is assumed to be as volatile as TiBr3) leaves as fast as its vapour pressure in the model allows at 200 °C in r²SCAN+rVV10. That rate is an upper bound, and the pressure can be several powers of ten off, so any etching, onset or end of growth there is unsure. In rev-vdW-DF2 at 425 °C more of the metal goes into Ti5Si4 than into TiSi. It counts as the film because the whole deposit is within 9 at.% of its composition. Up to 400 °C the film is etched as TiI3 (which is assumed to be as volatile as TiBr3) in only some functionals (375 to 400 °C in RPBE), so that may be their error. In rev-vdW-DF2 at 375 °C a dose converts or removes nearly all of the main solid in the one layer within reach, so with a deeper reach it might go on.", "rev-vdW-DF2": 0.0, "r²SCAN+rVV10": 0.0, "optB88-vdW": 0.0, "RPBE": 0.0}, {"member": "SiH2Cl2", "rev-vdW-DF2": 0.0, "r²SCAN+rVV10": 0.0, "optB88-vdW": 0.0, "RPBE": 0.0}, {"member": "SiH2I2", "rev-vdW-DF2": 0.0, "r²SCAN+rVV10": 0.0, "optB88-vdW": 0.0, "RPBE": 0.0}, {"member": "SiH3CH3", "rev-vdW-DF2": 0.0, "r²SCAN+rVV10": 0.0, "optB88-vdW": 0.0, "RPBE": 0.0}, {"member": "SiH3Cl", "rev-vdW-DF2": 0.0, "r²SCAN+rVV10": 0.0, "optB88-vdW": 0.0, "RPBE": 0.0}, {"member": "SiH3N(CH3)2", "rev-vdW-DF2": 0.0, "r²SCAN+rVV10": 0.0, "optB88-vdW": 0.0, "RPBE": 0.0}, {"member": "SiH4", "rev-vdW-DF2": 0.0, "r²SCAN+rVV10": 0.0, "optB88-vdW": 0.0, "RPBE": 0.0}, {"member": "SiH4 and then H2", "rev-vdW-DF2": 0.0, "r²SCAN+rVV10": 0.0, "optB88-vdW": 0.0, "RPBE": 0.0}, {"member": "SiHCl3 and then H2", "note": "TiI3 (which is assumed to be as volatile as TiBr3) leaves as fast as its vapour pressure in the model allows at 200 °C in r²SCAN+rVV10. That rate is an upper bound, and the pressure can be several powers of ten off, so any etching, onset or end of growth there is unsure.", "rev-vdW-DF2": 0.0, "r²SCAN+rVV10": 0.0, "optB88-vdW": 0.0, "RPBE": 0.0}], "agreement": {"margin": 25.0, "all methods but RPBE": {"on_each_member's_sign": {"agree": 0, "disagree": 0, "too_close_to_tell": 12}, "on_each_pair's_order": {"agree": 0, "disagree": 0, "too_close_to_tell": 66}}, "all methods": {"on_each_member's_sign": {"agree": 0, "disagree": 0, "too_close_to_tell": 12}, "on_each_pair's_order": {"agree": 0, "disagree": 0, "too_close_to_tell": 66}}, "r²SCAN+rVV10 against rev-vdW-DF2": {"on_each_member's_sign": {"agree": 0, "disagree": 0, "too_close_to_tell": 12}, "on_each_pair's_order": {"agree": 0, "disagree": 0, "too_close_to_tell": 66}, "mean_difference": 0.0, "mean_absolute_difference_as_percent_of_the_mean_size": null, "mean_absolute_difference_in_changes_between_members_as_percent_of_their_mean_size": null}, "optB88-vdW against rev-vdW-DF2": {"on_each_member's_sign": {"agree": 0, "disagree": 0, "too_close_to_tell": 12}, "on_each_pair's_order": {"agree": 0, "disagree": 0, "too_close_to_tell": 66}, "mean_difference": 0.0, "mean_absolute_difference_as_percent_of_the_mean_size": null, "mean_absolute_difference_in_changes_between_members_as_percent_of_their_mean_size": null}, "RPBE against rev-vdW-DF2": {"on_each_member's_sign": {"agree": 0, "disagree": 0, "too_close_to_tell": 12}, "on_each_pair's_order": {"agree": 0, "disagree": 0, "too_close_to_tell": 66}, "mean_difference": 0.0, "mean_absolute_difference_as_percent_of_the_mean_size": null, "mean_absolute_difference_in_changes_between_members_as_percent_of_their_mean_size": null}}}]}